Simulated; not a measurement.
{"formula": "FrAsS3", "space_group": "Immm", "property": "Bader charges", "method": {"name": "r²SCAN+rVV10, with Bader's analysis of the density", "program": "our DFT code", "known_error": "In our tests on over 100 crystals, our DFT code's and VASP's mean charges of an element differed by 0.01 e in the median, and by about 0.3 e at most, in perchlorates, where our DFT code's match a calculation with all the electrons."}, "notes": ["Sites are numbered by element in the order of the structure's list, and are given only where an element's atoms differ by 0.05 e or more.", "A Bader charge is not an oxidation state: in a salt it's usually smaller, and in an alloy it also counts how the atoms share the space.", "Our own script averages the atoms' charges, and gives any maximum of the density on a bond between two like atoms of a non-metal or metalloid to those atoms.", "The values leave out spin–orbit coupling.", "The remaining notes are on the crystal's structure and ground state.", "Nearly all the compounds of Fr from which the hull is built are copies of like elements' compounds, so a missing competing phase is likelier than usual.", "The gap in r²SCAN+rVV10 is typically 20 to 30% too narrow, by our tests."], "structure": {"cell": {"a": 7.317, "b": 8.806, "c": 9.851}, "sites": [["Fr", "4g", 0, 0.2641, 0], ["As", "4i", 0, 0, 0.34], ["S", "4h", 0, 0.1878, 0.5], ["S", "8m", 0.247, 0, 0.2321]], "relaxed_in": "r²SCAN+rVV10", "starting_structure": "a guess, made by putting other elements into another crystal's structure, with its cell estimated from like compounds, by learned potentials and a fit to DFT's volumes"}, "values": {"mean_charges_e": {"Fr": 0.84, "As": 1.16, "S": -0.67}, "charges_of_unlike_sites_e": {"S1": -0.58, "S2": -0.71}, "mean_basin_volumes_Å3": {"Fr": 40.7, "As": 14.9, "S": 33.9}}, "ground_state": {"method": "r²SCAN+rVV10", "program": "our DFT code", "energy_above_hull_meV_per_atom": 32, "magnetic_order": "none"}, "run_times": {"this_property": ["Our DFT code, r²SCAN+rVV10 single point with Bader charges (10 atoms, 5×5×5 k-mesh): 53 s on 4 vCPUs (Intel Xeon)."]}}